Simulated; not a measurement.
{"material": "F-43m CdTe(110) on P-3m1 Er₂O₂Se(0001)", "family": "junctions of semiconductors and insulators", "design": {"substrate": "Er2O2Se", "film": "CdTe", "fit": 1}, "method": "One abrupt interface between two stoichiometric slabs in vacuum, at 0 K, with the film strained to the substrate. Each crystal was relaxed beforehand in r²SCAN+rVV10 in VASP. The learned potential PET-MAD ranked its faces and endings, and with D3 chose the arrangement, and but for a ferromagnet set the film's thinning and inner displacements and each slab's far face, which DFT holds as they are. r²SCAN+rVV10 in our DFT code (PAW, 480 eV, dipole correction) relaxed up to 6 Å on each side of the interface, and the same atoms of each slab alone, for up to three pairs of endings. The values are those of the pair with the highest work of separation less what its two cuts cost in the potential. Band edges are those of the unstrained bulk crystals in HSE06, plus any spin–orbit shift from r²SCAN in VASP, lined up by the atoms' potentials in each slab's middle, and followed to the interface along any field there.", "check_against_measurements": {"summary": "The valence offsets were compared with published measurements on 103 pairs, whatever face was measured, and the conduction offsets on 40, many of them derived from measured gaps. They were 0.91 and 0.93 eV off (root mean square). Half of the valence offsets were within 0.38 eV, but 19 missed by over 1 eV, and the worst by 3.9 eV. Sorted afterwards, those with a face that is said to be made neutral by a partly filled plane, or with a warning of a field, did no better than predicting no change, and those with a gap of over 6 eV were about 1.2 eV off. The work and the dipole are unchecked. About a fifth of the library was added after this comparison: most of its magnets, ordered alloys and semimetals, every crystal of over 24 atoms, and those with Pr, Nd or a noble gas.", "properties": {"valence offset": {"bar": "missed, with a mean error in a change of 0.92 eV, against a bar of 0.35 and 1.76 for predicting no change", "least_change_taken_as_resolved": "0.95 eV"}, "conduction offset": {"bar": "missed, with a mean error in a change of 0.70 eV, against a bar of 0.35 and 1.42 for predicting no change", "least_change_taken_as_resolved": "0.95 eV"}}}, "known_limit": "Where our DFT code holds a lanthanide's 4f shell in the core, it uses pslibrary's PAW files with an added f projector. That projector was set by agreement with VASP, so a repeat in VASP isn't wholly independent. Our DFT code often warns that a k-mesh, which is shifted off Γ, lacks the crystal's symmetry. For 107 bulk crystals with that warning, the HSE06 gaps were within 0.1 eV of VASP's. Its effect on the slabs is untested.", "warnings": ["The 4f electrons of Er are held in the core, as for a trivalent atom.", "Nothing tests whether the two crystals would react, or whether this interface could be grown. Other faces, endings or oxygen contents can give very different values."], "substrate": {"formula": "Er2O2Se", "space_group": "P-3m1", "lattice_lengths_A": [3.767, 3.767, 6.712], "face": "(0001)", "cells_in_the_ending": 1, "outer_planes_before_relaxing": "O, Er at 0.6 Å, Se at 2.5 Å", "hse06_gap_eV": 2.97, "spin_orbit_coupling_included": true, "bare_ionisation_energy_eV": 4.83, "bare_electron_affinity_eV": 1.86}, "film": {"formula": "CdTe", "space_group": "F-43m", "lattice_lengths_A": [6.527, 6.527, 6.527], "face": "(110)", "cells_in_the_ending": 1, "outer_planes_before_relaxing": "CdTe, CdTe at 2.3 Å", "hse06_gap_eV": 1.29, "spin_orbit_coupling_included": true, "bare_ionisation_energy_eV": 5.46, "bare_electron_affinity_eV": 4.17}, "fit": "4 cells of CdTe(110) on 10 of Er₂O₂Se(0001), with [001] along [1-100], in 122.9 Å² and 230 atoms; the film is strained by +2.0% and +0.0% in the plane and −0.6% along its normal", "values": {"valence_offset_eV": -0.24, "conduction_offset_eV": -1.92, "work_of_separation_J_per_m2": 0.34, "shortest_distance_across_A": 2.36, "interface_dipole_eV": 0.39, "alignment": "staggered (type II), with the lower conduction edge in CdTe and the higher valence edge in Er₂O₂Se"}, "standard_errors": {}, "definitions": {"valence_offset_eV": "The film's valence edge less the substrate's.", "conduction_offset_eV": "The film's conduction edge less the substrate's.", "work_of_separation_J_per_m2": "The energy to part the interface into two relaxed slabs, with the film still strained.", "shortest_distance_across_A": "The shortest distance between an atom of the substrate and one of the film.", "interface_dipole_eV": "How far joining raises the film's levels against the substrate's, from where a common vacuum level puts them."}, "search": ["the learned potential PET-MAD, with D3's dispersion, relaxed 32 placings, and has a work of separation of 0.37 J/m² for this one", "Er₂O₂Se ends, before relaxing and in one cell of its face, in O, Er at 0.6 Å, Se at 2.5 Å", "CdTe ends, before relaxing and in one cell of its face, in CdTe, CdTe at 2.3 Å", "the potential has no spin, and was given Y in place of Er"], "other_endings": [], "bonding": "shortest distance across 2.36 Å (Cd–O, the film's atom first); contacts within 1.17 times their covalent radii and 0.7 Å of both atoms' shortest: Cd–O 1.6 per nm² at 2.36 Å, Te–Er 4.1 per nm² at 3.22–3.71 Å", "structure": {"cell_A": [[0.0, 6.525, 0.0], [-18.836, 0.0, 0.0], [0.0, 0.0, 56.0]], "symbols": "O Er Se Er O O Er Se Er O O Er Se Er O O Er Se Er O O Er Se Er O O Er Se Er O O Er Se Er O O Er Se Er O O Er Se Er O O Er Se Er O O Er Se Er O O Er Se Er O O Er Se Er O O Er Se Er O O Er Se Er O O Er Se Er O O Er Se Er O O Er Se Er O O Er Se Er O O Er Se Er O O Er Se Er O O Er Se Er O O Er Se Er O O Er Se Er O O Er Se Er O O Er Se Er O O Er Se Er O O Er Se Er O O Er Se Er O O Er Se Er O Cd Te Cd Te Cd Te Cd Te Cd Te Cd Te Cd Te Cd Te Cd Te Cd Te Cd Te Cd Te Cd Te Cd Te Cd Te Cd Te Cd Te Cd Te Cd Te Cd Te Cd Te Cd Te Cd Te Cd Te Cd Te Cd Te Cd Te Cd Te Cd Te Cd Te Cd Te Cd Te Cd Te Cd Te Cd Te Cd Te Cd Te Cd Te Cd Te Cd Te", "substrate_atoms": 150, "positions_from_the_learned_potential_A": [[-15.07, 2.17, 6.93], [-13.19, 1.09, 7.52], [-15.07, 0.0, 9.52], [-15.07, 2.17, 11.52], [-13.19, 1.09, 12.12], [-15.07, 2.17, 13.8], [-13.19, 1.09, 14.36], [-15.07, -0.0, 16.31], [-15.07, 2.17, 18.27], [-13.19, 1.09, 18.83], [-15.07, 2.17, 20.51], [-13.18, 1.09, 21.09], [-15.08, 0.04, 23.07], [-15.07, 2.2, 25.2], [-13.2, 1.1, 25.66], [-16.95, 5.44, 6.93], [-15.07, 4.35, 7.52], [-16.95, 3.26, 9.52], [-16.96, 5.44, 11.52], [-15.07, 4.35, 12.12], [-16.95, 5.44, 13.8], [-15.07, 4.35, 14.36], [-16.95, 3.26, 16.31], [-16.95, 5.44, 18.27], [-15.07, 4.35, 18.83], [-16.95, 5.44, 20.51], [-15.06, 4.35, 21.11], [-16.98, 3.24, 23.13], [-16.89, 5.44, 25.03], [-15.01, 4.43, 25.63], [-11.3, 2.17, 6.93], [-9.42, 1.09, 7.52], [-11.3, 0.0, 9.52], [-11.31, 2.17, 11.52], [-9.42, 1.09, 12.12], [-11.3, 2.17, 13.8], [-9.42, 1.09, 14.36], [-11.3, -0.0, 16.31], [-11.3, 2.17, 18.27], [-9.42, 1.09, 18.83], [-11.3, 2.17, 20.51], [-9.42, 1.09, 21.1], [-11.3, 0.06, 23.06], [-11.3, 2.22, 25.18], [-9.4, 1.1, 25.66], [-13.18, 5.44, 6.93], [-11.3, 4.35, 7.52], [-13.19, 3.26, 9.52], [-13.19, 5.44, 11.52], [-11.3, 4.35, 12.12], [-13.19, 5.44, 13.8], [-11.3, 4.35, 14.36], [-13.19, 3.26, 16.31], [-13.19, 5.44, 18.27], [-11.3, 4.35, 18.83], [-13.19, 5.44, 20.51], [-11.3, 4.35, 21.11], [-13.2, 3.26, 23.1], [-13.17, 5.49, 25.0], [-11.3, 4.45, 25.6], [-7.53, 2.17, 6.93], [-5.65, 1.09, 7.52], [-7.53, 0.0, 9.52], [-7.54, 2.17, 11.52], [-5.65, 1.09, 12.12], [-7.53, 2.17, 13.8], [-5.65, 1.09, 14.36], [-7.53, -0.0, 16.31], [-7.53, 2.17, 18.27], [-5.65, 1.09, 18.83], [-7.53, 2.17, 20.51], [-5.66, 1.09, 21.1], [-7.53, 0.04, 23.07], [-7.53, 2.2, 25.2], [-5.59, 1.02, 25.63], [-9.42, 5.44, 6.93], [-7.54, 4.35, 7.52], [-9.42, 3.26, 9.52], [-9.42, 5.44, 11.52], [-7.53, 4.35, 12.12], [-9.42, 5.44, 13.8], [-7.53, 4.35, 14.36], [-9.42, 3.26, 16.31], [-9.42, 5.44, 18.27], [-7.53, 4.35, 18.83], [-9.42, 5.44, 20.51], [-7.54, 4.35, 21.11], [-9.41, 3.26, 23.1], [-9.44, 5.49, 25.0], [-7.6, 4.43, 25.63], [-3.77, 2.17, 6.93], [-1.88, 1.09, 7.52], [-3.77, 0.0, 9.52], [-3.77, 2.17, 11.52], [-1.88, 1.09, 12.12], [-3.77, 2.17, 13.8], [-1.88, 1.09, 14.36], [-3.77, -0.0, 16.31], [-3.77, 2.17, 18.27], [-1.88, 1.09, 18.83], [-3.77, 2.17, 20.51], [-1.88, 1.08, 21.1], [-3.76, 6.5, 23.1], [-3.76, 2.09, 25.16], [-1.88, 0.92, 25.55], [-5.65, 5.44, 6.93], [-3.77, 4.35, 7.52], [-5.65, 3.26, 9.52], [-5.65, 5.44, 11.52], [-3.77, 4.35, 12.12], [-5.65, 5.44, 13.8], [-3.77, 4.35, 14.36], [-5.65, 3.26, 16.31], [-5.65, 5.44, 18.27], [-3.77, 4.35, 18.83], [-5.65, 5.44, 20.51], [-3.78, 4.35, 21.1], [-5.62, 3.24, 23.14], [-5.72, 5.45, 25.03], [-3.85, 4.39, 25.85], [-18.84, 2.17, 6.93], [-16.95, 1.09, 7.52], [-0.0, 0.0, 9.52], [-0.0, 2.17, 11.52], [-16.95, 1.09, 12.12], [-0.0, 2.17, 13.8], [-16.95, 1.09, 14.36], [0.0, 0.0, 16.31], [-0.0, 2.17, 18.27], [-16.95, 1.09, 18.83], [-0.0, 2.17, 20.51], [-16.95, 1.09, 21.1], [-0.01, 6.5, 23.1], [-0.01, 2.09, 25.16], [-17.01, 1.02, 25.63], [-1.88, 5.44, 6.93], [-0.0, 4.35, 7.52], [-1.88, 3.26, 9.52], [-1.89, 5.44, 11.52], [-0.0, 4.35, 12.12], [-1.88, 5.44, 13.8], [-0.0, 4.35, 14.36], [-1.88, 3.26, 16.31], [-1.88, 5.44, 18.27], [-0.0, 4.35, 18.83], [-1.88, 5.44, 20.51], [-18.83, 4.35, 21.1], [-1.89, 3.23, 23.16], [-1.89, 5.37, 25.09], [-18.76, 4.39, 25.85], [-1.9, 0.65, 48.29], [-18.38, 5.9, 49.07], [-18.38, 4.44, 46.67], [-1.9, 2.83, 46.57], [-1.9, 1.12, 44.31], [-18.38, 6.05, 44.31], [-18.38, 4.38, 42.02], [-1.9, 2.79, 42.02], [-1.9, 1.12, 39.72], [-18.38, 6.05, 39.72], [-18.38, 4.38, 37.43], [-1.9, 2.79, 37.43], [-1.9, 1.12, 35.14], [-18.38, 6.05, 35.14], [-18.38, 4.38, 32.84], [-1.9, 2.79, 32.84], [-1.89, 1.09, 30.58], [-18.43, 5.95, 30.43], [-18.43, 4.22, 28.19], [-1.89, 2.63, 28.23], [-6.61, 0.65, 48.29], [-4.25, 5.9, 49.07], [-4.25, 4.44, 46.67], [-6.61, 2.83, 46.57], [-6.61, 1.12, 44.31], [-4.25, 6.05, 44.31], [-4.25, 4.38, 42.02], [-6.61, 2.79, 42.02], [-6.61, 1.12, 39.72], [-4.25, 6.05, 39.72], [-4.25, 4.38, 37.43], [-6.61, 2.79, 37.43], [-6.61, 1.12, 35.14], [-4.25, 6.05, 35.14], [-4.25, 4.38, 32.84], [-6.61, 2.79, 32.84], [-6.42, 1.13, 30.56], [-4.2, 5.95, 30.43], [-4.19, 4.22, 28.19], [-6.62, 2.73, 28.27], [-11.32, 0.65, 48.29], [-8.96, 5.9, 49.07], [-8.96, 4.44, 46.67], [-11.32, 2.83, 46.57], [-11.32, 1.12, 44.31], [-8.96, 6.05, 44.31], [-8.96, 4.38, 42.02], [-11.32, 2.79, 42.02], [-11.32, 1.12, 39.72], [-8.96, 6.05, 39.72], [-8.96, 4.38, 37.43], [-11.32, 2.79, 37.43], [-11.32, 1.12, 35.14], [-8.96, 6.05, 35.14], [-8.96, 4.38, 32.84], [-11.32, 2.79, 32.84], [-11.31, 1.08, 30.6], [-8.89, 6.18, 30.65], [-8.94, 4.03, 28.95], [-11.31, 2.73, 28.35], [-16.03, 0.65, 48.29], [-13.67, 5.9, 49.07], [-13.67, 4.44, 46.67], [-16.02, 2.83, 46.57], [-16.03, 1.12, 44.31], [-13.67, 6.05, 44.31], [-13.67, 4.38, 42.02], [-16.03, 2.79, 42.02], [-16.03, 1.12, 39.72], [-13.67, 6.05, 39.72], [-13.67, 4.38, 37.43], [-16.03, 2.79, 37.43], [-16.03, 1.12, 35.14], [-13.67, 6.05, 35.14], [-13.67, 4.38, 32.84], [-16.03, 2.79, 32.84], [-16.2, 1.13, 30.56], [-13.73, 6.18, 30.65], [-13.68, 4.04, 28.95], [-16.0, 2.73, 28.27]], "relaxed_positions_A": [[-15.07, 2.17, 6.93], [-13.19, 1.09, 7.52], [-15.07, 0.0, 9.52], [-15.07, 2.17, 11.52], [-13.19, 1.09, 12.12], [-15.07, 2.17, 13.8], [-13.19, 1.09, 14.36], [-15.07, 0.0, 16.31], [-15.07, 2.17, 18.27], [-13.19, 1.09, 18.83], [-15.07, 2.17, 20.51], [-13.18, 1.09, 21.07], [-15.07, 0.03, 23.0], [-15.06, 2.2, 25.08], [-13.2, 1.11, 25.53], [-16.95, 5.44, 6.93], [-15.07, 4.35, 7.52], [-16.95, 3.26, 9.52], [-16.96, 5.44, 11.52], [-15.07, 4.35, 12.12], [-16.95, 5.44, 13.8], [-15.07, 4.35, 14.36], [-16.95, 3.26, 16.31], [-16.95, 5.44, 18.27], [-15.07, 4.35, 18.83], [-16.95, 5.44, 20.51], [-15.06, 4.35, 21.08], [-16.98, 3.24, 23.06], [-16.88, 5.45, 24.93], [-15.0, 4.43, 25.52], [-11.3, 2.17, 6.93], [-9.42, 1.09, 7.52], [-11.3, 0.0, 9.52], [-11.31, 2.17, 11.52], [-9.42, 1.09, 12.12], [-11.3, 2.17, 13.8], [-9.42, 1.09, 14.36], [-11.3, 0.0, 16.31], [-11.3, 2.17, 18.27], [-9.42, 1.09, 18.83], [-11.3, 2.17, 20.51], [-9.42, 1.09, 21.07], [-11.3, 0.05, 22.99], [-11.3, 2.22, 25.05], [-9.4, 1.11, 25.53], [-13.18, 5.44, 6.93], [-11.3, 4.35, 7.52], [-13.19, 3.26, 9.52], [-13.19, 5.44, 11.52], [-11.3, 4.35, 12.12], [-13.19, 5.44, 13.8], [-11.3, 4.35, 14.36], [-13.19, 3.26, 16.31], [-13.19, 5.44, 18.27], [-11.3, 4.35, 18.83], [-13.19, 5.44, 20.51], [-11.3, 4.35, 21.08], [-13.2, 3.26, 23.03], [-13.16, 5.5, 24.91], [-11.3, 4.45, 25.48], [-7.53, 2.17, 6.93], [-5.65, 1.09, 7.52], [-7.53, 0.0, 9.52], [-7.54, 2.17, 11.52], [-5.65, 1.09, 12.12], [-7.53, 2.17, 13.8], [-5.65, 1.09, 14.36], [-7.53, 0.0, 16.31], [-7.53, 2.17, 18.27], [-5.65, 1.09, 18.83], [-7.53, 2.17, 20.51], [-5.66, 1.09, 21.07], [-7.53, 0.03, 23.0], [-7.54, 2.2, 25.08], [-5.6, 1.02, 25.5], [-9.42, 5.44, 6.93], [-7.54, 4.35, 7.52], [-9.42, 3.26, 9.52], [-9.42, 5.44, 11.52], [-7.53, 4.35, 12.12], [-9.42, 5.44, 13.8], [-7.53, 4.35, 14.36], [-9.42, 3.26, 16.31], [-9.42, 5.44, 18.27], [-7.53, 4.35, 18.83], [-9.42, 5.44, 20.51], [-7.54, 4.35, 21.08], [-9.41, 3.26, 23.03], [-9.44, 5.5, 24.91], [-7.6, 4.43, 25.52], [-3.77, 2.17, 6.93], [-1.88, 1.09, 7.52], [-3.77, 0.0, 9.52], [-3.77, 2.17, 11.52], [-1.88, 1.09, 12.12], [-3.77, 2.17, 13.8], [-1.88, 1.09, 14.36], [-3.77, 0.0, 16.31], [-3.77, 2.17, 18.27], [-1.88, 1.09, 18.83], [-3.77, 2.17, 20.51], [-1.88, 1.08, 21.07], [-3.76, 6.5, 23.02], [-3.76, 2.08, 25.03], [-1.88, 0.94, 25.43], [-5.65, 5.44, 6.93], [-3.77, 4.35, 7.52], [-5.65, 3.26, 9.52], [-5.65, 5.44, 11.52], [-3.77, 4.35, 12.12], [-5.65, 5.44, 13.8], [-3.77, 4.35, 14.36], [-5.65, 3.26, 16.31], [-5.65, 5.44, 18.27], [-3.77, 4.35, 18.83], [-5.65, 5.44, 20.51], [-3.77, 4.35, 21.07], [-5.63, 3.24, 23.06], [-5.72, 5.45, 24.93], [-3.85, 4.4, 25.73], [-18.84, 2.17, 6.93], [-16.95, 1.09, 7.52], [-0.0, 0.0, 9.52], [-0.0, 2.17, 11.52], [-16.95, 1.09, 12.12], [0.0, 2.17, 13.8], [-16.95, 1.09, 14.36], [0.0, 0.0, 16.31], [0.0, 2.17, 18.27], [-16.95, 1.09, 18.83], [0.0, 2.17, 20.51], [-16.95, 1.09, 21.07], [-0.01, 6.5, 23.02], [-0.0, 2.08, 25.02], [-17.0, 1.02, 25.5], [-1.88, 5.44, 6.93], [-0.0, 4.35, 7.52], [-1.88, 3.26, 9.52], [-1.89, 5.44, 11.52], [0.0, 4.35, 12.12], [-1.88, 5.44, 13.8], [0.0, 4.35, 14.36], [-1.88, 3.26, 16.31], [-1.88, 5.44, 18.27], [0.0, 4.35, 18.83], [-1.88, 5.44, 20.51], [-18.83, 4.35, 21.07], [-1.88, 3.24, 23.08], [-1.88, 5.39, 24.99], [-18.76, 4.39, 25.73], [-1.89, 0.64, 48.2], [-18.37, 5.89, 48.98], [-18.37, 4.43, 46.58], [-1.89, 2.82, 46.48], [-1.89, 1.11, 44.22], [-18.37, 6.04, 44.22], [-18.37, 4.38, 41.93], [-1.89, 2.78, 41.93], [-1.89, 1.11, 39.63], [-18.37, 6.04, 39.63], [-18.37, 4.38, 37.34], [-1.89, 2.78, 37.34], [-1.89, 1.11, 35.05], [-18.37, 6.04, 35.05], [-18.37, 4.38, 32.75], [-1.89, 2.78, 32.75], [-1.89, 1.06, 30.51], [-18.41, 5.93, 30.34], [-18.44, 4.19, 28.06], [-1.89, 2.59, 28.17], [-6.6, 0.64, 48.2], [-4.25, 5.89, 48.98], [-4.24, 4.43, 46.58], [-6.6, 2.82, 46.48], [-6.6, 1.11, 44.22], [-4.25, 6.04, 44.22], [-4.25, 4.38, 41.93], [-6.6, 2.78, 41.93], [-6.6, 1.11, 39.63], [-4.25, 6.04, 39.63], [-4.25, 4.38, 37.34], [-6.6, 2.78, 37.34], [-6.6, 1.11, 35.05], [-4.25, 6.04, 35.05], [-4.25, 4.38, 32.75], [-6.6, 2.78, 32.75], [-6.42, 1.13, 30.46], [-4.2, 5.93, 30.34], [-4.18, 4.19, 28.06], [-6.63, 2.71, 28.17], [-11.31, 0.64, 48.2], [-8.95, 5.89, 48.98], [-8.95, 4.43, 46.58], [-11.31, 2.82, 46.48], [-11.31, 1.11, 44.22], [-8.96, 6.04, 44.22], [-8.96, 4.38, 41.93], [-11.31, 2.78, 41.93], [-11.31, 1.11, 39.63], [-8.96, 6.04, 39.63], [-8.96, 4.38, 37.34], [-11.31, 2.78, 37.34], [-11.31, 1.11, 35.05], [-8.96, 6.04, 35.05], [-8.96, 4.38, 32.75], [-11.31, 2.78, 32.75], [-11.31, 1.08, 30.49], [-8.89, 6.16, 30.56], [-8.94, 4.03, 28.83], [-11.31, 2.72, 28.23], [-16.02, 0.64, 48.2], [-13.66, 5.89, 48.98], [-13.66, 4.43, 46.58], [-16.02, 2.82, 46.48], [-16.02, 1.11, 44.22], [-13.66, 6.04, 44.22], [-13.66, 4.38, 41.93], [-16.02, 2.78, 41.93], [-16.02, 1.11, 39.63], [-13.66, 6.04, 39.63], [-13.66, 4.38, 37.34], [-16.02, 2.78, 37.34], [-16.02, 1.11, 35.05], [-13.66, 6.04, 35.05], [-13.66, 4.38, 32.75], [-16.02, 2.78, 32.75], [-16.19, 1.12, 30.46], [-13.73, 6.16, 30.56], [-13.68, 4.03, 28.83], [-15.99, 2.71, 28.17]], "largest_force_eV_per_A": 0.04}, "run_times": ["structure search with the learned potential PET-MAD and D3 (230 atoms): 310 s on 16 vCPUs (AMD EPYC).", "r²SCAN+rVV10 potentials and edges of a bulk crystal in our DFT code, 2 runs (2 to 5 atoms): 4 s each on 16 vCPUs (AMD EPYC).", "HSE06 band edges of a bulk crystal in our DFT code (5 atoms): 28 s on 16 vCPUs (AMD EPYC).", "HSE06 band edges of a bulk crystal in our DFT code (2 atoms): 9 s on 16 vCPUs (AMD EPYC).", "r²SCAN+rVV10 relaxation of a slab in our DFT code (230 atoms): 1,150 s on 60 vCPUs (AMD EPYC).", "r²SCAN+rVV10 single point of a slab in our DFT code (230 atoms): 433 s on 60 vCPUs (AMD EPYC).", "r²SCAN+rVV10 relaxation of a slab in our DFT code, 2 runs (80 to 150 atoms): 164 to 469 s each on 16 vCPUs (AMD EPYC).", "r²SCAN+rVV10 single point of a slab in our DFT code, 2 runs (80 to 150 atoms): 126 to 231 s each on 16 vCPUs (AMD EPYC, Intel Xeon)."]}